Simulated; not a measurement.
{"step": "CHOH* → CH* + OH*", "face": "ScSi(010)", "method": "r²SCAN+rVV10 single points in two plane-wave PAW programs, our DFT code and VASP 6.6.1 (at 600 eV, mostly on its GW or hard potentials, with real-space projectors and from a rough start in RPBE), on a saddle and the minima on its two sides, as rev-vdW-DF2 made them from a learned potential's path. They share the slab of 64 atoms, the k-mesh and the smearing. Both values are without spin, so that they can be compared. rev-vdW-DF2 found no moment at the saddle, though r²SCAN may have a lower, magnetic state. The minima needn't be the lowest states of the reactants and products, and a star marks what is adsorbed. This tests the programs, and says nothing of the functional's own error.", "bonded": {"before": "C to 2 Sc and 1 Si; O to 1 Sc", "top": "C to 2 Sc and 1 Si; O to 1 Sc", "after": "C to 2 Sc and 1 Si; O to 1 Sc"}, "top_above_the_minimum_before_it_eV": {"our DFT code": 0.126, "VASP": 0.125, "difference": "0.001 eV, 0.8% of their mean size"}, "top_above_the_minimum_after_it_eV": {"our DFT code": 2.134, "VASP": 2.134, "difference": "0.000 eV, 0.0% of their mean size"}, "run_times": ["r²SCAN+rVV10 single point on a slab in our DFT code, with a search for lower electronic states, 3 runs (68 atoms): 231 to 504 s each on 16 vCPUs (Intel Xeon)."]}